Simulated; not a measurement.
{"material": "P6₃/mmc V₂GaC(0001) on R-3c AlF₃(01-12)", "family": "metals on semiconductors and insulators", "design": {"substrate": "AlF3", "film": "V2GaC", "fit": 1}, "method": "One abrupt interface between two stoichiometric slabs in vacuum, at 0 K, with the film strained to the substrate. Indices are on the axes of each space group's standard setting. Each crystal was relaxed beforehand in r²SCAN+rVV10 in VASP. The learned potential PET-MAD ranked its faces and endings, and with D3 chose the arrangement, and but for magnetic metals and some other magnets set the film's thinning and inner displacements and each slab's far face, which DFT holds as they are. r²SCAN+rVV10 in our DFT code (PAW, 480 eV, dipole correction) relaxed up to 6 Å on each side of the interface, and the same atoms of each slab alone, for up to three pairs of endings. The values are those of the pair with the highest work of separation less the cost of its two cuts, which is the potential's less what the bare slabs gain in DFT. Band edges are those of the unstrained bulk crystals in HSE06, plus any spin–orbit shift from r²SCAN in VASP, lined up by the atoms' potentials in each slab's middle, and followed to the interface along any field there.", "check_against_measurements": {"summary": "The barriers were compared with published measurements on 249 pairs, whatever face was measured and with a pair's two barriers related by its measured gap, and were 0.45 eV off for electrons and 0.53 for holes (root mean square), with the largest misses on wide gaps. Their differences between two substrates under one metal beat predicting none, though for electrons only narrowly without the gaps of over 5 eV, but those between two metals on one substrate didn't: they were 0.44 eV off against 0.38, though 70% of those measured at 0.2 eV or more had the right sign. The works were compared with those of 62 pairs, mostly from liquid drops on ceramics or glass and then raised by 28% (the median by which the solid metals' calculated surface energies exceed their liquids' measured surface tensions), and were 0.76 J/m² too high on average, most of all on nitrides, SiC and diamond, and their differences were worse than predicting none (1.04 against 0.54 J/m²). The dipole is unchecked. Where two metals' barriers were calculated to differ by 0.65 eV or more, the measured difference was typically a third of that, so a ranking of metals is the calculation's, and may not hold in real contacts. The 25 electron barriers that were calculated at 0.6 eV or less, with 1.5 eV or more for holes, were 0.5 eV too low on average. About a fifth of the library was added after this comparison: most of its magnets, ordered alloys and semimetals, every crystal of over 24 atoms, and those with Pr, Nd or a noble gas. Eleven electron barriers with those metals, seven of them Cr's, were then 0.77 eV off, or 0.43 without Cr on BN, which was 2.2 eV too low. Three more were stopped unfinished.", "properties": {"electron barrier": {"bar": "missed, with an error in a change of substrate of 0.63 eV, against a bar of 0.40 and 1.31 for predicting no change", "least_change_taken_as_resolved": "0.65 eV"}, "hole barrier": {"bar": "missed, with an error in a change of substrate of 0.80 eV, against a bar of 0.40 and 1.71 for predicting no change", "least_change_taken_as_resolved": "0.8 eV"}}, "failed": {"a barrier's change between two metals on one substrate": "an error of 0.44 eV, against a bar of 0.40 and 0.38 for predicting no change", "work of separation": "an error in a change of 1.04 J/m², against a bar of 0.45 and 0.54 for predicting no change"}}, "known_limit": "Against measurements of liquid metals on crystals with a gap, this method's works of separation did worse than predicting no change. They are those of ideal, clean faces, and can be many times the measured ones, above all on diamond, SiC and nitrides. Our DFT code often warns that a k-mesh, which is shifted off Γ, lacks the crystal's symmetry. For 107 bulk crystals with that warning, the HSE06 gaps were within 0.1 eV of VASP's. Its effect on the slabs is untested.", "warnings": ["Nothing tests how far the two crystals would react in time, or whether this interface could be grown. Other faces, endings or oxygen contents can give very different values."], "caution": "Some of these results are doubtful; see the notes after them.", "substrate": {"formula": "AlF3", "space_group": "R-3c", "lattice_lengths_A": [4.795, 4.795, 12.48], "face": "(01-12)", "cells_in_the_ending": 1, "outer_planes_before_relaxing": "F, F₂ at 1.4 Å, Al₂ at 1.7 Å, F₂ at 2.1 Å (the cut goes through a plane of F₂, and leaves it partly filled, with F)", "on_the_relaxed_bare_face": "each element's outermost atom lies at a depth of 0.0 Å for F and 1.6 Å for Al", "hse06_gap_eV": 10.75, "r2scan_rvv10_gap_without_spin_orbit_coupling_eV": 9.22, "spin_orbit_coupling_included": false, "bare_ionisation_energy_eV": 13.58, "bare_electron_affinity_eV": 2.84}, "film": {"formula": "V2GaC", "space_group": "P6_3/mmc", "lattice_lengths_A": [2.912, 2.912, 12.758], "face": "(0001)", "cells_in_the_ending": 1, "outer_planes_before_relaxing": "V, C at 1.1 Å, V at 2.2 Å", "on_the_relaxed_bare_face": "each element's outermost atom lies at a depth of 0.0 Å for V, 1.0 Å for C and 4.3 Å for Ga", "note": "The lattice lengths are the unstrained crystal's, and the bare levels the strained film's.", "bare_work_function_eV": 4.89}, "fit": "10 cells of V₂GaC(0001) on 3 of AlF₃(01-12), with [1-100] along [01-1-1], in 71.9 Å² and 224 atoms; the film is strained by −0.9% and −1.2% in the plane and +0.8% along its normal", "values": {"electron_barrier_eV": 3.26, "hole_barrier_eV": 7.48, "work_of_separation_J_per_m2": 1.0, "shortest_distance_across_A": 2.05, "interface_dipole_eV": -1.21}, "standard_errors": {}, "definitions": {"electron_barrier_eV": "The substrate's conduction edge less the Fermi level.", "hole_barrier_eV": "The Fermi level less the substrate's valence edge.", "work_of_separation_J_per_m2": "The energy to part the interface into two relaxed slabs, with the film still strained.", "shortest_distance_across_A": "The shortest distance between an atom of the substrate and one of the film.", "interface_dipole_eV": "How far joining raises the film's levels against the substrate's, from where a common vacuum level puts them."}, "search": ["the learned potential PET-MAD, with D3's dispersion, relaxed 32 placings of 2 pairs of endings, and has a work of separation of 1.42 J/m² for this one", "AlF₃ ends, before relaxing and in one cell of its face, in F, F₂ at 1.4 Å, Al₂ at 1.7 Å, F₂ at 2.1 Å (the cut goes through a plane of F₂, and leaves it partly filled, with F)", "V₂GaC ends, before relaxing and in one cell of its face, in V, C at 1.1 Å, V at 2.2 Å"], "other_endings": ["in the same DFT with V₂GaC ending in Ga, V at 2.1 Å, which ranks 0.43 J/m² behind: electron barrier 3.19 eV, hole barrier 7.56 eV, dipole −1.70 eV and work of separation 0.58 J/m², with a bare work function of 4.33 eV for V₂GaC and Ga–F nearest across (its joined cell's furthest atom, of Ga, moved 0.38 Å)"], "bonding": "shortest distance across 2.05 Å (V–F, the film's atom first); contacts within 1.17 times their covalent radii and 0.7 Å of both atoms' shortest: V–F 9.7 per nm² at 2.05–2.37 Å", "structure": {"cell_A": [[0.0, 4.997, 0.0], [-14.385, 0.0, 0.0], [0.0, 0.0, 46.08]], "symbols": "F F F Al Al F F F F F F Al Al F F F F F F Al Al F F F F F F Al Al F F F F F F Al Al F F F F F F Al Al F F F F F F Al Al F F F F F F Al Al F F F F F F Al Al F F F F F F Al Al F F F F F F Al Al F F F F F F Al Al F F F F F F Al Al F F F F F F Al Al F F F F F F Al Al F F F F F F Al Al F F F F F F Al Al F F F F F F Al Al F F F Ga V C V Ga V C V Ga V C V Ga V C V Ga V C V Ga V C V Ga V C V Ga V C V Ga V C V Ga V C V Ga V C V Ga V C V Ga V C V Ga V C V Ga V C V Ga V C V Ga V C V Ga V C V Ga V C V Ga V C V", "substrate_atoms": 144, "positions_from_the_learned_potential_A": [[-5.28, 1.12, 6.62], [-8.07, 2.05, 8.0], [-8.48, 4.5, 7.94], [-4.76, 0.99, 8.2], [-7.2, 3.46, 8.55], [-6.16, 4.88, 8.66], [-5.74, 2.48, 8.71], [-7.74, 3.39, 10.19], [-9.12, 0.88, 10.05], [-5.76, 4.3, 11.49], [-6.24, 1.81, 11.49], [-7.19, 3.29, 11.89], [-4.79, 0.79, 11.81], [-8.63, 2.27, 12.21], [-8.15, 4.77, 12.21], [-5.28, 0.69, 13.59], [-6.71, 3.19, 13.59], [-8.15, 1.61, 14.97], [-8.63, 4.11, 14.97], [-4.8, 0.59, 15.32], [-7.19, 3.09, 15.32], [-6.24, 4.57, 15.67], [-5.75, 2.07, 15.67], [-7.68, 2.99, 17.04], [-9.11, 0.49, 17.04], [-5.75, 3.91, 18.42], [-6.24, 1.41, 18.42], [-7.19, 2.89, 18.77], [-4.8, 0.4, 18.77], [-8.63, 1.88, 19.12], [-8.15, 4.38, 19.12], [-5.28, 0.3, 20.5], [-6.71, 2.8, 20.5], [-8.16, 1.19, 21.9], [-8.66, 3.7, 21.89], [-4.81, 0.19, 22.26], [-7.2, 2.68, 22.19], [-6.25, 4.16, 22.61], [-5.77, 1.67, 22.62], [-7.74, 2.58, 23.92], [-9.15, 0.09, 24.04], [-5.71, 3.44, 25.34], [-6.25, 0.95, 25.31], [-7.17, 2.45, 25.55], [-9.63, 4.96, 25.84], [-8.59, 1.47, 26.05], [-8.11, 3.91, 26.04], [-6.68, 2.3, 27.33], [-0.48, 1.12, 6.62], [-3.28, 2.05, 8.0], [-3.69, 4.5, 7.94], [-14.35, 0.99, 8.2], [-2.4, 3.46, 8.55], [-1.37, 4.88, 8.66], [-0.94, 2.48, 8.71], [-2.94, 3.39, 10.19], [-4.33, 0.88, 10.05], [-0.96, 4.3, 11.49], [-1.44, 1.81, 11.49], [-2.39, 3.29, 11.89], [-14.38, 0.79, 11.81], [-3.84, 2.27, 12.21], [-3.35, 4.77, 12.21], [-0.48, 0.69, 13.59], [-1.91, 3.19, 13.59], [-3.35, 1.61, 14.97], [-3.84, 4.11, 14.97], [-0.0, 0.59, 15.32], [-2.4, 3.09, 15.32], [-1.44, 4.57, 15.67], [-0.96, 2.07, 15.67], [-2.88, 2.99, 17.04], [-4.31, 0.49, 17.04], [-0.96, 3.91, 18.42], [-1.44, 1.41, 18.42], [-2.4, 2.89, 18.77], [-0.0, 0.4, 18.77], [-3.84, 1.88, 19.12], [-3.35, 4.38, 19.12], [-0.48, 0.3, 20.5], [-1.91, 2.8, 20.5], [-3.36, 1.2, 21.91], [-3.87, 3.7, 21.87], [-0.02, 0.2, 22.24], [-2.42, 2.7, 22.19], [-1.47, 4.18, 22.59], [-0.98, 1.69, 22.61], [-2.98, 2.62, 23.93], [-4.3, 0.05, 24.05], [-0.95, 3.49, 25.16], [-1.5, 0.93, 25.3], [-2.37, 2.46, 25.54], [-4.83, 4.95, 25.85], [-3.8, 1.48, 26.07], [-3.33, 3.89, 26.21], [-1.6, 2.45, 27.18], [-10.07, 1.12, 6.62], [-12.87, 2.05, 8.0], [-13.28, 4.5, 7.94], [-9.56, 0.99, 8.2], [-11.99, 3.46, 8.55], [-10.96, 4.88, 8.66], [-10.54, 2.48, 8.71], [-12.53, 3.39, 10.19], [-13.92, 0.88, 10.05], [-10.55, 4.3, 11.49], [-11.03, 1.81, 11.49], [-11.98, 3.29, 11.89], [-9.58, 0.79, 11.81], [-13.43, 2.27, 12.21], [-12.94, 4.77, 12.21], [-10.07, 0.69, 13.59], [-11.5, 3.19, 13.59], [-12.94, 1.61, 14.97], [-13.43, 4.11, 14.97], [-9.59, 0.59, 15.32], [-11.99, 3.09, 15.32], [-11.03, 4.57, 15.67], [-10.55, 2.07, 15.67], [-12.47, 2.99, 17.04], [-13.9, 0.49, 17.04], [-10.55, 3.91, 18.42], [-11.03, 1.41, 18.42], [-11.99, 2.89, 18.77], [-9.59, 0.4, 18.77], [-13.43, 1.88, 19.12], [-12.94, 4.38, 19.12], [-10.07, 0.3, 20.5], [-11.5, 2.8, 20.5], [-12.96, 1.2, 21.86], [-13.46, 3.7, 21.89], [-9.61, 0.18, 22.26], [-12.01, 2.69, 22.18], [-11.06, 4.16, 22.61], [-10.58, 1.67, 22.61], [-12.57, 2.55, 23.9], [-13.91, 0.14, 24.0], [-10.53, 3.45, 25.35], [-11.09, 0.96, 25.36], [-12.02, 2.46, 25.53], [-0.05, 4.94, 25.77], [-13.52, 1.51, 26.11], [-12.89, 3.98, 25.93], [-11.68, 2.42, 27.28], [-10.91, 4.71, 39.46], [-12.35, 3.88, 37.36], [-10.91, 3.05, 36.25], [-10.91, 4.71, 35.13], [-12.38, 3.86, 33.03], [-10.96, 4.71, 30.95], [-10.91, 3.05, 29.82], [-12.32, 3.88, 28.69], [-13.79, 4.71, 39.46], [-0.84, 3.88, 37.36], [-13.79, 3.05, 36.25], [-13.79, 4.71, 35.13], [-0.84, 3.87, 33.02], [-13.79, 4.68, 30.89], [-13.8, 3.02, 29.68], [-0.88, 3.88, 28.67], [-12.35, 2.22, 39.46], [-13.79, 1.38, 37.36], [-12.35, 0.55, 36.25], [-12.35, 2.21, 35.13], [-13.79, 1.36, 33.02], [-12.38, 2.21, 30.9], [-12.35, 0.55, 29.75], [-13.82, 1.28, 28.68], [-2.28, 4.71, 39.46], [-3.72, 3.88, 37.36], [-2.28, 3.05, 36.25], [-2.28, 4.71, 35.13], [-3.73, 3.88, 33.03], [-2.28, 4.7, 30.91], [-2.31, 3.05, 29.8], [-3.75, 3.95, 28.69], [-0.84, 2.22, 39.46], [-2.28, 1.38, 37.36], [-0.84, 0.55, 36.25], [-0.84, 2.21, 35.13], [-2.28, 1.38, 33.02], [-0.82, 2.22, 30.91], [-0.85, 0.54, 29.79], [-2.29, 1.39, 28.77], [-5.16, 4.71, 39.46], [-6.6, 3.88, 37.36], [-5.16, 3.05, 36.25], [-5.16, 4.71, 35.13], [-6.59, 3.87, 33.03], [-5.17, 4.73, 30.91], [-5.16, 3.06, 29.76], [-6.56, 3.92, 28.71], [-3.72, 2.22, 39.46], [-5.16, 1.38, 37.36], [-3.72, 0.55, 36.25], [-3.72, 2.21, 35.13], [-5.16, 1.38, 33.03], [-3.75, 2.23, 30.91], [-3.72, 0.56, 29.81], [-5.16, 1.34, 28.68], [-8.04, 4.71, 39.46], [-9.47, 3.88, 37.36], [-8.04, 3.05, 36.25], [-8.04, 4.71, 35.13], [-9.47, 3.89, 33.04], [-7.99, 4.71, 30.93], [-8.03, 3.05, 29.79], [-9.49, 3.95, 28.79], [-6.6, 2.22, 39.46], [-8.04, 1.38, 37.36], [-6.6, 0.55, 36.25], [-6.6, 2.21, 35.13], [-8.02, 1.38, 33.03], [-6.59, 2.23, 30.92], [-6.61, 0.59, 29.77], [-8.13, 1.38, 28.72], [-9.47, 2.22, 39.46], [-10.91, 1.38, 37.36], [-9.48, 0.55, 36.25], [-9.48, 2.21, 35.13], [-10.93, 1.39, 33.03], [-9.47, 2.23, 30.95], [-9.47, 0.54, 29.93], [-10.82, 1.33, 28.75]], "relaxed_positions_A": [[-5.28, 1.12, 6.62], [-8.07, 2.05, 8.0], [-8.48, 4.5, 7.94], [-4.76, 0.99, 8.2], [-7.2, 3.46, 8.55], [-6.16, 4.88, 8.66], [-5.74, 2.48, 8.71], [-7.74, 3.39, 10.19], [-9.12, 0.88, 10.05], [-5.76, 4.3, 11.49], [-6.24, 1.81, 11.49], [-7.19, 3.29, 11.89], [-4.79, 0.79, 11.81], [-8.63, 2.27, 12.21], [-8.15, 4.77, 12.21], [-5.28, 0.69, 13.59], [-6.71, 3.19, 13.59], [-8.15, 1.61, 14.97], [-8.63, 4.11, 14.97], [-4.8, 0.59, 15.32], [-7.19, 3.09, 15.32], [-6.24, 4.57, 15.67], [-5.75, 2.07, 15.67], [-7.68, 2.99, 17.04], [-9.11, 0.49, 17.04], [-5.75, 3.91, 18.42], [-6.24, 1.41, 18.42], [-7.19, 2.89, 18.77], [-4.8, 0.4, 18.77], [-8.63, 1.88, 19.12], [-8.15, 4.38, 19.12], [-5.28, 0.3, 20.5], [-6.71, 2.8, 20.5], [-8.16, 1.21, 21.9], [-8.66, 3.71, 21.9], [-4.8, 0.19, 22.25], [-7.2, 2.7, 22.21], [-6.25, 4.18, 22.58], [-5.75, 1.68, 22.58], [-7.68, 2.6, 23.94], [-9.18, 0.09, 24.03], [-5.74, 3.5, 25.39], [-6.25, 0.99, 25.36], [-7.19, 2.49, 25.63], [-9.63, 5.0, 25.88], [-8.62, 1.5, 26.02], [-8.13, 3.96, 26.02], [-6.7, 2.31, 27.4], [-0.48, 1.12, 6.62], [-3.28, 2.05, 8.0], [-3.69, 4.5, 7.94], [-14.35, 0.99, 8.2], [-2.4, 3.46, 8.55], [-1.37, 4.88, 8.66], [-0.94, 2.48, 8.71], [-2.94, 3.39, 10.19], [-4.33, 0.88, 10.05], [-0.96, 4.3, 11.49], [-1.44, 1.81, 11.49], [-2.39, 3.29, 11.89], [-14.38, 0.79, 11.81], [-3.84, 2.27, 12.21], [-3.35, 4.77, 12.21], [-0.48, 0.69, 13.59], [-1.91, 3.19, 13.59], [-3.35, 1.61, 14.97], [-3.84, 4.11, 14.97], [0.0, 0.59, 15.32], [-2.4, 3.09, 15.32], [-1.44, 4.57, 15.67], [-0.96, 2.07, 15.67], [-2.88, 2.99, 17.04], [-4.31, 0.49, 17.04], [-0.96, 3.91, 18.42], [-1.44, 1.41, 18.42], [-2.4, 2.89, 18.77], [0.0, 0.4, 18.77], [-3.84, 1.88, 19.12], [-3.35, 4.38, 19.12], [-0.48, 0.3, 20.5], [-1.91, 2.8, 20.5], [-3.36, 1.21, 21.88], [-3.86, 3.71, 21.86], [-0.01, 0.21, 22.25], [-2.41, 2.7, 22.2], [-1.46, 4.19, 22.58], [-0.97, 1.7, 22.59], [-2.94, 2.63, 23.91], [-4.34, 0.08, 24.0], [-0.97, 3.53, 25.21], [-1.5, 1.0, 25.29], [-2.4, 2.51, 25.58], [-4.81, 5.0, 25.8], [-3.85, 1.53, 26.0], [-3.35, 3.98, 26.07], [-1.8, 2.53, 27.25], [-10.07, 1.12, 6.62], [-12.87, 2.05, 8.0], [-13.28, 4.5, 7.94], [-9.56, 0.99, 8.2], [-11.99, 3.46, 8.55], [-10.96, 4.88, 8.66], [-10.54, 2.48, 8.71], [-12.53, 3.39, 10.19], [-13.92, 0.88, 10.05], [-10.55, 4.3, 11.49], [-11.03, 1.81, 11.49], [-11.98, 3.29, 11.89], [-9.58, 0.79, 11.81], [-13.43, 2.27, 12.21], [-12.94, 4.77, 12.21], [-10.07, 0.69, 13.59], [-11.5, 3.19, 13.59], [-12.94, 1.61, 14.97], [-13.43, 4.11, 14.97], [-9.59, 0.59, 15.32], [-11.99, 3.09, 15.32], [-11.03, 4.57, 15.67], [-10.55, 2.07, 15.67], [-12.47, 2.99, 17.04], [-13.9, 0.49, 17.04], [-10.55, 3.91, 18.42], [-11.03, 1.41, 18.42], [-11.99, 2.89, 18.77], [-9.59, 0.4, 18.77], [-13.43, 1.88, 19.12], [-12.94, 4.38, 19.12], [-10.07, 0.3, 20.5], [-11.5, 2.8, 20.5], [-12.96, 1.21, 21.87], [-13.45, 3.71, 21.89], [-9.61, 0.19, 22.28], [-12.0, 2.69, 22.21], [-11.06, 4.17, 22.59], [-10.56, 1.69, 22.59], [-12.51, 2.57, 23.93], [-13.93, 0.15, 23.98], [-10.56, 3.5, 25.41], [-11.09, 1.0, 25.4], [-12.04, 2.5, 25.61], [-0.06, 4.99, 25.78], [-13.52, 1.53, 26.06], [-12.95, 4.0, 25.95], [-11.73, 2.4, 27.36], [-10.88, 4.66, 39.56], [-12.32, 3.82, 37.46], [-10.88, 2.99, 36.35], [-10.88, 4.66, 35.23], [-12.34, 3.81, 33.14], [-10.91, 4.65, 31.06], [-10.87, 2.99, 29.91], [-12.29, 3.82, 28.86], [-13.76, 4.66, 39.56], [-0.81, 3.82, 37.46], [-13.76, 2.99, 36.35], [-13.76, 4.66, 35.23], [-0.81, 3.81, 33.14], [-13.76, 4.62, 31.02], [-13.76, 2.96, 29.83], [-0.84, 3.83, 28.81], [-12.32, 2.16, 39.56], [-13.76, 1.32, 37.46], [-12.32, 0.49, 36.35], [-12.32, 2.16, 35.23], [-13.76, 1.31, 33.13], [-12.34, 2.15, 31.01], [-12.32, 0.49, 29.88], [-13.8, 1.22, 28.84], [-2.25, 4.66, 39.56], [-3.69, 3.82, 37.46], [-2.25, 2.99, 36.35], [-2.25, 4.66, 35.23], [-3.69, 3.82, 33.14], [-2.25, 4.64, 31.03], [-2.26, 2.99, 29.91], [-3.69, 3.86, 28.85], [-0.81, 2.16, 39.56], [-2.25, 1.32, 37.46], [-0.81, 0.49, 36.35], [-0.81, 2.16, 35.23], [-2.25, 1.33, 33.13], [-0.8, 2.16, 31.01], [-0.82, 0.47, 29.92], [-2.24, 1.33, 28.86], [-5.13, 4.66, 39.56], [-6.57, 3.82, 37.46], [-5.13, 2.99, 36.35], [-5.13, 4.66, 35.23], [-6.55, 3.82, 33.15], [-5.14, 4.67, 31.03], [-5.13, 3.01, 29.89], [-6.56, 3.86, 28.86], [-3.69, 2.16, 39.56], [-5.13, 1.32, 37.46], [-3.69, 0.49, 36.35], [-3.69, 2.16, 35.23], [-5.13, 1.32, 33.14], [-3.71, 2.17, 31.02], [-3.68, 0.5, 29.91], [-5.11, 1.31, 28.84], [-8.01, 4.66, 39.56], [-9.44, 3.82, 37.46], [-8.01, 2.99, 36.35], [-8.01, 4.66, 35.23], [-9.44, 3.83, 33.15], [-7.97, 4.66, 31.04], [-8.01, 3.0, 29.91], [-9.45, 3.91, 28.91], [-6.57, 2.16, 39.56], [-8.01, 1.32, 37.46], [-6.57, 0.49, 36.35], [-6.57, 2.16, 35.23], [-8.0, 1.33, 33.14], [-6.56, 2.17, 31.03], [-6.57, 0.53, 29.89], [-8.08, 1.3, 28.86], [-9.44, 2.16, 39.56], [-10.88, 1.32, 37.46], [-9.45, 0.49, 36.35], [-9.44, 2.16, 35.23], [-10.9, 1.33, 33.15], [-9.45, 2.17, 31.05], [-9.44, 0.49, 30.03], [-10.79, 1.28, 28.85]], "largest_force_eV_per_A": 0.08}, "notes_on_the_results": {"warnings": ["AlF₃'s bare levels, and so the dipole, are those of its partly filled plane, and may be far from a real surface's. So may the line-up, where the crystals hardly bond."]}, "run_times": ["structure search with the learned potential PET-MAD and D3 (224 atoms): 949 s on 16 vCPUs (AMD EPYC).", "r²SCAN+rVV10 potentials and edges of a bulk crystal in our DFT code (8 atoms): 9 s on 16 vCPUs (AMD EPYC).", "HSE06 band edges of a bulk crystal in our DFT code (8 atoms): 10 s on 16 vCPUs (Intel Xeon).", "r²SCAN+rVV10 relaxation of a slab in our DFT code, 5 runs (80 to 224 atoms): 72 to 3,086 s each on 16 vCPUs (Intel Xeon).", "r²SCAN+rVV10 single point of a slab in our DFT code, 5 runs (80 to 224 atoms): 58 to 369 s each on 16 vCPUs (Intel Xeon)."]}